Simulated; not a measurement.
{"capacitor": "A film of polar (Pca2₁) ZrO₂ (001), 8 cation planes thick, at the polar bulk's lattice, between Ni-ended NiSi₂(001) electrodes", "model": "It's a periodic stack at 0 K, which starts as one domain with abrupt, coherent interfaces, though the search may move their outermost anions. One slab of the electrode joins the film's top to the next image's bottom, which shorts the capacitor. The cell's area is 26.7 Å², each plane has 2 of the film's cations, and the electrodes are strained onto it. Unless a change is named, the film starts stoichiometric, with each face ending in half of a plane of O, one for each outermost cation. Polarisation is counted from the cubic fluorite's, with every O kept between its two planes of cations.", "method": "Plane-wave PAW DFT in VASP 6.6.1 at 520 eV, with 6 irreducible k-points, Gaussian smearing of 0.15 eV and no spin. For each face the learned potential PET-MAD proposed structures, from a basin-hopping search of the registry and the outermost atoms' places, at one orientation of the electrode. Where it found several low ones, they were ranked by three DFT steps each, in a film of 6 cation planes whose middle was held as in the bulk. The whole stack's atoms and its third cell vector were then relaxed in r²SCAN+rVV10, with PET-MAD proposing the steps. Every other method is a single point on that structure. A barrier is the distance from the Fermi level to the film's band edge, extrapolated to its outermost cations along the straight line of the electrostatic potential at its middle's atoms, whose slope is the field. In a polar (001) fluorite that line is fitted with a tail from each face, which falls to 31% a plane, so its field is the one that the middle would have without the faces' distortions. r²SCAN+rVV10's edges are those of a crystal that repeats the film's middle, on a Γ-centred mesh and without spin–orbit coupling. Each other method's edges are those, moved by its difference from r²SCAN+rVV10 in the bulk. r²SCAN+rVV10, PBEsol, LDA and RPBE, whose gaps are too small, are each self-consistent in the whole stack. The values with HSE06's edges keep r²SCAN+rVV10's potential and Fermi level in the stack. Here HSE06 is also self-consistent in the whole stack, electrode included, on a coarser mesh of 2 irreducible k-points. Its difference from r²SCAN+rVV10 on that mesh is added to r²SCAN+rVV10's values on the usual one. A hybrid isn't reliable in metals, so neither HSE06 value is a reference for the other. As a second code, Quantum ESPRESSO 7.5 repeats PBEsol on the same structure and k-points, with PseudoDojo's norm-conserving pseudopotentials at 84 Ry.", "known_errors": "These ideal interfaces miss our marks against measured ones, which are rough, oxidised and full of defects. Our 52 barriers with HSE06's edges are a mean of 0.6 eV (28%) off, counting three that we couldn't calculate as wholly wrong, and their changes between electrodes 0.47 eV (94%), with 71% of signs right. In GaN the Fermi level always came out too near the valence band, by up to 1.2 eV. In our own tests, HSE06 in the whole stack differed from its edges alone by a mean of 0.15 eV, and by up to 0.7 (25%). An electrode twice as thick moved two stacks' barriers by up to 0.07 eV (3%), and Quantum ESPRESSO matched VASP's PBEsol barriers to a mean of 0.01 eV (under 1%). Faces of nearly the same energy can have very different barriers, and the search can miss a lower one. Between HfO₂, Hf₀.₅Zr₀.₅O₂ and ZrO₂ on one electrode, beyond the usual shift between those films, 30% of the barriers differed by over 0.25 eV (14% of their mean), and the worst by 2.5 eV, which can reverse the change on switching. So such a difference may come from the face that was found, and not from the film or electrode.", "numerical_checks": "The relaxation took 5 DFT points, and left a largest force of 0.021 eV/Å. With the faces' tails fitted, r²SCAN+rVV10's voltage across the film, as the top's barrier less the bottom's, is 0.56 V, where a plain line gives 0.13. A single point with spin ended with no moment over 0.05 µB. A finer k-mesh moves PBEsol's barriers by up to 0.057 eV (1.5% of its gap), and the voltage across the film from 0.579 to 0.542 V (by 6%).", "doubts": ["The electrode is strained by up to 5.8%.", "Some of these results are doubtful; see the notes after them."], "the_film's_bulk": {"lattice": "stress-free", "atoms_in_its_cell": 12, "that_cell's_r²SCAN+rVV10_edges_A": [5.269, 5.059, 5.081], "angles_deg": [90.0, 90.0, 90.0], "gaps_eV": {"r²SCAN+rVV10": 4.39, "PBEsol": 3.83, "LDA": 3.79, "RPBE": 3.93, "TASK": 5.1, "HSE06": 5.53}, "the_polar_phase's_r²SCAN+rVV10_polarisation_across_the_film_uC_per_cm2": 54.3, "its_PBEsol_optical_permittivity": 5.43}, "the_electrodes": {"crystal": "fluorite-type NiSi₂", "face": "Ni-ended NiSi₂(001)", "r²SCAN+rVV10_bulk_a_b_c_A": [5.373, 5.373, 5.373], "principal_strains_to_fit_the_film_percent": [-1.9, -5.8], "atomic_planes": 7, "atoms_in_its_first_plane": {"Ni": 2}}, "outcome_polarised_upwards": "It stays polar, with 110% of the bulk's polarisation across its middle.", "barriers_at_the_bottom_and_top_eV": {"HSE06's edges on r²SCAN+rVV10's line-up": {"for_electrons": [2.64, 3.21], "for_holes": [2.88, 2.31]}, "r²SCAN+rVV10": {"for_electrons": [2.23, 2.8], "for_holes": [2.15, 1.59]}, "PBEsol": {"for_electrons": [1.9, 2.48], "for_holes": [1.92, 1.34]}, "LDA": {"for_electrons": [1.86, 2.44], "for_holes": [1.92, 1.34]}, "RPBE": {"for_electrons": [1.95, 2.52], "for_holes": [1.97, 1.39]}, "HSE06 in the whole stack": {"for_electrons": [2.93, 3.28], "for_holes": [2.59, 2.24]}, "PBEsol in Quantum ESPRESSO": {"for_electrons": [1.88, 2.48], "for_holes": [1.94, 1.34]}}, "upward_field_in_the_film_MV_per_cm": {"r²SCAN+rVV10": 3.2, "PBEsol": 3.3, "LDA": 3.3, "RPBE": 3.3, "HSE06 in the whole stack": 2.0, "PBEsol in Quantum ESPRESSO": 3.4}, "barriers_on_the_coarser_mesh_eV": {"r²SCAN+rVV10": {"for_electrons": [2.25, 2.56], "for_holes": [2.14, 1.82]}, "HSE06": {"for_electrons": [2.94, 3.04], "for_holes": [2.58, 2.48]}}, "notes_on_the_results": {"doubts": ["The coarser k-mesh moves r²SCAN+rVV10's barriers by up to 0.23 eV (5% of its gap), so HSE06's difference from it there may not carry over to the usual one."]}, "run_times": ["search for an interface's structure with the learned potential PET-MAD, 2 runs (44 atoms): 185 to 258 s each on 32 vCPUs (AMD EPYC, Intel Xeon).", "first relaxation of a capacitor with the learned potential PET-MAD, 4 runs (56 to 68 atoms): 11 to 17 s each on 8 vCPUs (AMD EPYC, Intel Xeon).", "PBEsol single points of a capacitor, and of a crystal that repeats its film's middle, in Quantum ESPRESSO (68 atoms): 1,138 s on 32 vCPUs (AMD EPYC)."]}